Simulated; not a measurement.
{"material": "Fd-3m La₂Zr₂O₇(110) on F-43m HfPdSn(110)", "family": "junctions of semiconductors and insulators", "design": {"substrate": "HfPdSn", "film": "La2Zr2O7", "fit": 1}, "method": "One abrupt interface between two stoichiometric slabs in vacuum, at 0 K, with the film strained to the substrate. Indices are on the axes of each space group's standard setting. Each crystal was relaxed beforehand in r²SCAN+rVV10 in VASP. The learned potential PET-MAD ranked its faces and endings, and with D3 chose the arrangement, and but for magnetic metals and some other magnets set the film's thinning and inner displacements and each slab's far face, which DFT holds as they are. r²SCAN+rVV10 in our DFT code (PAW, 480 eV, dipole correction) relaxed up to 6 Å on each side of the interface, and the same atoms of each slab alone, for up to three pairs of endings. The values are those of the pair with the highest work of separation less the cost of its two cuts, which is the potential's less what the bare slabs gain in DFT. Band edges are those of the unstrained bulk crystals in HSE06, plus any spin–orbit shift from r²SCAN in VASP, lined up by the atoms' potentials in each slab's middle, and followed to the interface along any field there.", "check_against_measurements": {"summary": "The valence offsets were compared with published measurements on 103 pairs, whatever face was measured, and the conduction offsets on 40, many of them derived from measured gaps. They were 0.91 and 0.93 eV off (root mean square). Half of the valence offsets were within 0.38 eV, but 19 missed by over 1 eV, and the worst by 3.9 eV. Sorted afterwards, those with a face that is said to be made neutral by a partly filled plane, or with a warning of a field, did no better than predicting no change, and those with a gap of over 6 eV were about 1.2 eV off. The work and the dipole are unchecked. About a fifth of the library was added after this comparison: most of its magnets, ordered alloys and semimetals, every crystal of over 24 atoms, and those with Pr, Nd or a noble gas.", "properties": {"valence offset": {"bar": "missed, with a mean error in a change of 0.92 eV, against a bar of 0.35 and 1.76 for predicting no change", "least_change_taken_as_resolved": "0.95 eV"}, "conduction offset": {"bar": "missed, with a mean error in a change of 0.70 eV, against a bar of 0.35 and 1.42 for predicting no change", "least_change_taken_as_resolved": "0.95 eV"}}}, "known_limit": "Our DFT code often warns that a k-mesh, which is shifted off Γ, lacks the crystal's symmetry. For 107 bulk crystals with that warning, the HSE06 gaps were within 0.1 eV of VASP's. Its effect on the slabs is untested.", "warnings": ["Nothing tests how far the two crystals would react in time, or whether this interface could be grown. Other faces, endings or oxygen contents can give very different values."], "caution": "Some of these results are doubtful; see the notes after them.", "substrate": {"formula": "HfPdSn", "space_group": "F-43m", "lattice_lengths_A": [6.301, 6.301, 6.301], "face": "(110)", "cells_in_the_ending": 1, "outer_planes_before_relaxing": "HfPdSn, HfPdSn at 2.2 Å", "on_the_relaxed_bare_face": "each element's outermost atom lies at a depth of 0.0 Å for Sn, 0.3 Å for Pd and 0.3 Å for Hf", "hse06_gap_eV": 0.58, "r2scan_rvv10_gap_without_spin_orbit_coupling_eV": 0.48, "spin_orbit_coupling_included": true, "bare_ionisation_energy_eV": 4.67, "bare_electron_affinity_eV": 4.09}, "film": {"formula": "La2Zr2O7", "space_group": "Fd-3m", "lattice_lengths_A": [10.784, 10.784, 10.784], "face": "(110)", "cells_in_the_ending": 1, "outer_planes_before_relaxing": "O₂, LaZr at 0.3 Å, O₂ at 0.7 Å, La₂Zr₂O₆ at 2.2 Å (the cut goes through a plane of O₄, and leaves it partly filled, with O₂)", "on_the_relaxed_bare_face": "each element's outermost atom lies at a depth of 0.0 Å for O, 0.2 Å for La and 0.3 Å for Zr", "note": "The lattice lengths are the unstrained crystal's, and the bare levels the strained film's.", "hse06_gap_eV": 5.55, "r2scan_rvv10_gap_without_spin_orbit_coupling_eV": 4.49, "spin_orbit_coupling_included": true, "bare_ionisation_energy_eV": 6.66, "bare_electron_affinity_eV": 1.11}, "fit": "1 cell of La₂Zr₂O₇(110) on 3 of HfPdSn(110), with [1-10] along [1-1-2], in 84.2 Å² and 200 atoms; the film is strained by +1.2% and +1.2% in the plane and −0.7% along its normal", "values": {"valence_offset_eV": -3.58, "conduction_offset_eV": 1.38, "work_of_separation_J_per_m2": 1.22, "shortest_distance_across_A": 1.95, "interface_dipole_eV": -1.59, "alignment": "straddling (type I), with the lower conduction edge in HfPdSn and the higher valence edge in HfPdSn"}, "standard_errors": {}, "definitions": {"valence_offset_eV": "The film's valence edge less the substrate's.", "conduction_offset_eV": "The film's conduction edge less the substrate's.", "work_of_separation_J_per_m2": "The energy to part the interface into two relaxed slabs, with the film still strained.", "shortest_distance_across_A": "The shortest distance between an atom of the substrate and one of the film.", "interface_dipole_eV": "How far joining raises the film's levels against the substrate's, from where a common vacuum level puts them."}, "search": ["the learned potential PET-MAD, with D3's dispersion, relaxed 32 placings, and has a work of separation of 1.19 J/m² for this one", "HfPdSn ends, before relaxing and in one cell of its face, in HfPdSn, HfPdSn at 2.2 Å", "La₂Zr₂O₇ ends, before relaxing and in one cell of its face, in O₂, LaZr at 0.3 Å, O₂ at 0.7 Å, La₂Zr₂O₆ at 2.2 Å (the cut goes through a plane of O₄, and leaves it partly filled, with O₂)"], "other_endings": [], "bonding": "shortest distance across 1.95 Å (O–Hf, the film's atom first); contacts within 1.17 times their covalent radii and 0.7 Å of both atoms' shortest: O–Hf 2.4 per nm² at 1.95–1.99 Å, Zr–Pd 1.2 per nm² at 2.88 Å, La–Sn 1.2 per nm² at 3.08 Å", "structure": {"cell_A": [[4.456, 6.301, 0.0], [-8.911, 6.301, 0.0], [0.0, 0.0, 56.0]], "symbols": "Hf Pd Sn Hf Pd Sn Hf Pd Sn Hf Pd Sn Hf Pd Sn Hf Pd Sn Hf Pd Sn Hf Pd Sn Hf Pd Sn Hf Pd Sn Hf Pd Sn Hf Pd Sn Hf Pd Sn Hf Pd Sn Hf Pd Sn Hf Pd Sn Hf Pd Sn Hf Pd Sn Hf Pd Sn Hf Pd Sn Hf Pd Sn Hf Pd Sn Hf Pd Sn Hf Pd Sn Hf Pd Sn Hf Pd Sn Hf Pd Sn Hf Pd Sn Hf Pd Sn Hf Pd Sn O O La Zr O O La La Zr Zr O O O O O O O O O O La La Zr Zr O O O O La La Zr Zr O O O O O O O O O O La La Zr Zr O O O O La La Zr Zr O O O O O O O O O O La La Zr Zr O O O O La La Zr Zr O O O O O O O O O O La La Zr Zr O O O O La La Zr Zr O O O O O O O O La Zr O O", "substrate_atoms": 90, "positions_from_the_learned_potential_A": [[-2.22, 9.42, 7.52], [0.0, 7.85, 7.49], [-2.23, 6.2, 7.21], [-4.45, 6.3, 9.59], [-6.68, 4.73, 9.67], [-4.46, 9.46, 9.64], [-2.23, 9.45, 11.87], [-4.46, 7.88, 11.87], [-2.23, 6.3, 11.87], [-0.0, 6.3, 14.1], [-2.23, 11.03, 14.1], [-4.46, 9.45, 14.1], [-2.23, 9.45, 16.33], [-4.46, 7.88, 16.33], [-2.23, 6.3, 16.33], [-4.46, 6.3, 18.55], [-2.23, 11.03, 18.55], [-0.0, 9.45, 18.55], [-2.23, 9.45, 20.78], [-0.0, 7.88, 20.78], [-2.23, 6.3, 20.78], [-4.45, 6.28, 22.98], [-6.69, 4.73, 22.99], [-4.46, 9.47, 22.98], [-2.17, 9.44, 25.18], [-4.45, 7.82, 25.11], [-2.21, 6.3, 25.24], [-4.42, 6.2, 27.47], [-6.66, 4.82, 27.36], [-4.43, 9.66, 27.0], [-6.68, 9.42, 7.52], [-4.45, 7.85, 7.49], [-6.68, 6.2, 7.21], [-8.91, 6.3, 9.59], [2.23, 4.73, 9.67], [-0.0, 3.16, 9.64], [2.23, 3.15, 11.87], [-0.0, 1.58, 11.87], [-6.68, 6.3, 11.87], [-4.46, 6.3, 14.1], [2.23, 4.73, 14.1], [-0.0, 3.15, 14.1], [2.23, 3.15, 16.33], [-0.0, 1.58, 16.33], [-6.68, 6.3, 16.33], [0.0, 0.0, 18.55], [2.23, 4.73, 18.55], [-4.46, 9.45, 18.55], [-6.68, 9.45, 20.78], [-4.46, 7.88, 20.78], [-6.68, 6.3, 20.78], [-0.0, 0.01, 23.03], [2.22, 4.74, 23.01], [-0.02, 3.15, 23.01], [2.16, 3.14, 25.22], [-0.03, 1.6, 25.26], [-6.72, 6.34, 25.22], [4.36, 6.33, 27.75], [2.17, 4.74, 27.38], [0.01, 3.1, 27.71], [-2.22, 3.12, 7.52], [0.0, 1.55, 7.49], [2.23, 6.2, 7.21], [0.0, 6.3, 9.59], [-2.23, 4.73, 9.67], [-4.46, 3.16, 9.64], [-2.23, 3.15, 11.87], [-0.0, 7.88, 11.87], [2.23, 6.3, 11.87], [-4.46, 12.6, 14.1], [-2.23, 4.73, 14.1], [-0.0, 9.45, 14.1], [-2.23, 3.15, 16.33], [-0.0, 7.88, 16.33], [2.23, 6.3, 16.33], [-0.0, 6.3, 18.55], [-2.23, 4.73, 18.55], [-0.0, 3.15, 18.55], [-2.23, 3.15, 20.78], [-0.0, 1.58, 20.78], [2.23, 6.3, 20.78], [0.0, 6.3, 23.0], [-2.22, 4.72, 23.01], [-4.44, 3.15, 23.0], [-2.23, 3.16, 25.32], [0.01, 7.87, 25.23], [2.24, 6.33, 25.25], [-0.0, 6.28, 27.41], [-2.19, 4.72, 27.44], [-0.01, 9.34, 27.7], [-2.01, 10.21, 48.78], [-4.49, 6.69, 48.79], [-4.43, 9.32, 48.55], [-6.38, 5.96, 48.47], [-6.77, 8.08, 48.25], [-4.07, 11.9, 48.24], [-3.18, 6.07, 46.8], [-0.98, 9.19, 46.79], [1.37, 2.72, 46.62], [3.7, 6.02, 46.62], [-3.36, 8.53, 46.76], [-3.33, 3.79, 46.64], [-0.42, 1.73, 46.64], [-5.86, 10.31, 46.83], [-5.81, 5.55, 46.65], [-0.85, 6.76, 46.74], [-6.67, 8.13, 45.1], [0.35, 4.01, 45.33], [2.14, 6.54, 45.33], [-4.08, 11.8, 45.09], [-2.06, 2.9, 45.01], [-4.22, 9.14, 44.75], [-6.45, 6.0, 44.74], [0.07, 6.1, 44.99], [-1.91, 10.26, 44.5], [-0.04, 8.13, 44.48], [-1.87, 5.54, 44.47], [-4.5, 6.6, 44.5], [3.49, 6.05, 42.95], [1.27, 2.9, 42.95], [-0.96, 9.2, 42.95], [-3.19, 6.05, 42.95], [-0.95, 2.11, 42.95], [-5.42, 10.0, 42.95], [-2.78, 8.13, 42.95], [-3.59, 3.97, 42.95], [0.87, 5.53, 42.95], [-7.25, 6.57, 42.95], [-0.04, 8.14, 41.38], [-1.88, 10.27, 41.38], [-4.5, 6.57, 41.38], [-1.88, 5.53, 41.38], [-4.3, 9.2, 41.06], [-2.07, 2.9, 41.05], [0.15, 6.05, 41.06], [-6.53, 6.05, 41.06], [0.35, 3.96, 40.73], [-6.73, 8.14, 40.73], [-4.1, 11.83, 40.73], [2.18, 6.57, 40.73], [-3.19, 6.05, 39.16], [-0.96, 9.2, 39.16], [1.27, 2.9, 39.16], [3.49, 6.05, 39.16], [-3.18, 8.41, 39.16], [-3.2, 3.7, 39.16], [-0.56, 1.83, 39.16], [-5.82, 10.27, 39.17], [-5.81, 5.53, 39.16], [-0.57, 6.57, 39.16], [-6.73, 8.14, 37.59], [0.35, 3.97, 37.59], [2.18, 6.57, 37.59], [-4.11, 11.83, 37.59], [-2.07, 2.9, 37.27], [-4.3, 9.2, 37.27], [-6.53, 6.05, 37.27], [0.15, 6.05, 37.27], [-1.88, 10.27, 36.95], [-0.04, 8.14, 36.95], [-1.88, 5.53, 36.94], [-4.5, 6.57, 36.95], [3.49, 6.05, 35.38], [1.27, 2.9, 35.38], [-0.96, 9.2, 35.38], [-3.19, 6.05, 35.38], [-0.95, 2.11, 35.38], [-5.42, 10.0, 35.38], [-2.78, 8.13, 35.37], [-3.59, 3.97, 35.38], [0.87, 5.53, 35.38], [-7.25, 6.57, 35.38], [-0.11, 8.13, 33.83], [-1.95, 10.27, 33.81], [-4.65, 6.66, 34.09], [-1.94, 5.56, 33.76], [-4.19, 9.0, 33.59], [-2.13, 2.94, 33.39], [0.05, 6.08, 33.37], [-6.46, 6.03, 33.52], [0.28, 4.0, 33.13], [-6.72, 8.21, 33.2], [-4.1, 11.93, 33.04], [2.12, 6.59, 33.03], [-2.94, 5.86, 31.19], [-1.03, 9.13, 31.63], [1.23, 2.82, 31.73], [3.53, 6.15, 31.66], [-3.34, 8.08, 31.69], [-3.35, 3.67, 31.68], [-0.57, 1.86, 31.64], [2.76, 4.22, 31.32], [-5.49, 5.67, 31.69], [-0.68, 6.65, 31.54], [-6.76, 7.93, 30.36], [-4.37, 12.45, 29.71], [-4.64, 9.17, 30.0], [-6.58, 5.93, 29.99], [-2.79, 10.43, 30.58], [-4.55, 6.7, 29.33]], "relaxed_positions_A": [[-2.22, 9.42, 7.52], [0.0, 7.85, 7.49], [-2.23, 6.2, 7.21], [-4.45, 6.3, 9.59], [-6.68, 4.73, 9.67], [-4.46, 9.46, 9.64], [-2.23, 9.45, 11.87], [-4.46, 7.88, 11.87], [-2.23, 6.3, 11.87], [0.0, 6.3, 14.1], [-2.23, 11.03, 14.1], [-4.46, 9.45, 14.1], [-2.23, 9.45, 16.33], [-4.46, 7.88, 16.33], [-2.23, 6.3, 16.33], [-4.46, 6.3, 18.55], [-2.23, 11.03, 18.55], [0.0, 9.45, 18.55], [-2.23, 9.45, 20.78], [0.0, 7.88, 20.78], [-2.23, 6.3, 20.78], [-4.47, 6.28, 23.0], [-6.68, 4.72, 22.99], [-4.47, 9.46, 22.99], [-2.17, 9.42, 25.18], [-4.47, 7.83, 25.16], [-2.23, 6.32, 25.23], [-4.46, 6.2, 27.43], [-6.71, 4.82, 27.37], [-4.46, 9.74, 26.96], [-6.68, 9.42, 7.52], [-4.45, 7.85, 7.49], [-6.68, 6.2, 7.21], [-8.91, 6.3, 9.59], [2.23, 4.73, 9.67], [0.0, 3.16, 9.64], [2.23, 3.15, 11.87], [0.0, 1.58, 11.87], [-6.68, 6.3, 11.87], [-4.46, 6.3, 14.1], [2.23, 4.73, 14.1], [0.0, 3.15, 14.1], [2.23, 3.15, 16.33], [0.0, 1.58, 16.33], [-6.68, 6.3, 16.33], [0.0, 0.0, 18.55], [2.23, 4.73, 18.55], [-4.46, 9.45, 18.55], [-6.68, 9.45, 20.78], [-4.46, 7.88, 20.78], [-6.68, 6.3, 20.78], [-0.01, 0.01, 23.03], [2.21, 4.73, 23.01], [-0.02, 3.15, 23.01], [2.15, 3.14, 25.22], [-0.04, 1.6, 25.27], [-6.75, 6.34, 25.21], [4.37, 6.37, 27.79], [2.18, 4.81, 27.39], [0.01, 3.19, 27.63], [-2.22, 3.12, 7.52], [0.0, 1.55, 7.49], [2.23, 6.2, 7.21], [0.0, 6.3, 9.59], [-2.23, 4.73, 9.67], [-4.46, 3.16, 9.64], [-2.23, 3.15, 11.87], [0.0, 7.88, 11.87], [2.23, 6.3, 11.87], [-4.46, 12.6, 14.1], [-2.23, 4.73, 14.1], [0.0, 9.45, 14.1], [-2.23, 3.15, 16.33], [0.0, 7.88, 16.33], [2.23, 6.3, 16.33], [0.0, 6.3, 18.55], [-2.23, 4.73, 18.55], [0.0, 3.15, 18.55], [-2.23, 3.15, 20.78], [0.0, 1.58, 20.78], [2.23, 6.3, 20.78], [-0.0, 6.29, 23.01], [-2.23, 4.73, 23.02], [-4.44, 3.14, 23.0], [-2.25, 3.18, 25.31], [0.02, 7.85, 25.24], [2.26, 6.33, 25.24], [-0.01, 6.31, 27.4], [-2.23, 4.73, 27.41], [-0.05, 9.34, 27.65], [-1.99, 10.25, 48.86], [-4.47, 6.73, 48.86], [-4.4, 9.36, 48.62], [-6.36, 6.0, 48.54], [-6.75, 8.12, 48.32], [-4.05, 11.94, 48.32], [-3.16, 6.11, 46.87], [-0.96, 9.23, 46.87], [1.39, 2.76, 46.7], [3.72, 6.06, 46.69], [-3.34, 8.57, 46.84], [-3.31, 3.83, 46.72], [-0.4, 1.77, 46.72], [-5.84, 10.35, 46.91], [-5.79, 5.59, 46.72], [-0.82, 6.8, 46.81], [-6.65, 8.17, 45.17], [0.38, 4.05, 45.41], [2.17, 6.58, 45.4], [-4.06, 11.84, 45.17], [-2.04, 2.94, 45.09], [-4.2, 9.18, 44.83], [-6.43, 6.04, 44.81], [0.1, 6.14, 45.06], [-1.89, 10.3, 44.57], [-0.02, 8.17, 44.55], [-1.85, 5.58, 44.55], [-4.48, 6.64, 44.57], [3.51, 6.09, 43.02], [1.29, 2.94, 43.02], [-0.94, 9.24, 43.02], [-3.17, 6.09, 43.02], [-0.93, 2.15, 43.02], [-5.4, 10.04, 43.02], [-2.76, 8.17, 43.02], [-3.57, 4.01, 43.03], [0.89, 5.57, 43.02], [-7.23, 6.61, 43.02], [-0.02, 8.18, 41.45], [-1.85, 10.31, 41.46], [-4.48, 6.61, 41.46], [-1.86, 5.57, 41.46], [-4.28, 9.24, 41.13], [-2.05, 2.94, 41.13], [0.17, 6.09, 41.13], [-6.51, 6.09, 41.13], [0.37, 4.0, 40.81], [-6.7, 8.18, 40.81], [-4.08, 11.87, 40.8], [2.2, 6.61, 40.81], [-3.17, 6.09, 39.24], [-0.94, 9.24, 39.24], [1.29, 2.94, 39.24], [3.52, 6.09, 39.24], [-3.16, 8.45, 39.24], [-3.18, 3.74, 39.24], [-0.54, 1.87, 39.24], [-5.8, 10.31, 39.24], [-5.79, 5.57, 39.24], [-0.55, 6.61, 39.24], [-6.71, 8.18, 37.67], [0.37, 4.01, 37.67], [2.2, 6.61, 37.67], [-4.08, 11.87, 37.67], [-2.05, 2.94, 37.34], [-4.28, 9.24, 37.34], [-6.51, 6.09, 37.34], [0.17, 6.09, 37.35], [-1.86, 10.31, 37.02], [-0.02, 8.18, 37.02], [-1.85, 5.57, 37.02], [-4.48, 6.61, 37.02], [3.51, 6.09, 35.45], [1.29, 2.94, 35.45], [-0.94, 9.24, 35.45], [-3.17, 6.09, 35.45], [-0.93, 2.15, 35.45], [-5.4, 10.04, 35.45], [-2.76, 8.17, 35.45], [-3.57, 4.01, 35.46], [0.89, 5.57, 35.45], [-7.23, 6.61, 35.45], [-0.06, 8.15, 33.92], [-1.9, 10.32, 33.88], [-4.56, 6.67, 34.07], [-1.91, 5.59, 33.85], [-4.17, 9.08, 33.66], [-2.09, 2.95, 33.47], [0.08, 6.12, 33.45], [-6.43, 6.07, 33.59], [0.32, 4.03, 33.22], [-6.68, 8.24, 33.29], [-4.04, 11.92, 33.06], [2.17, 6.61, 33.13], [-3.0, 5.95, 31.48], [-0.98, 9.15, 31.64], [1.28, 2.87, 31.81], [3.56, 6.2, 31.72], [-3.33, 8.23, 31.75], [-3.32, 3.72, 31.76], [-0.51, 1.89, 31.75], [2.87, 4.22, 31.42], [-5.53, 5.7, 31.74], [-0.7, 6.69, 31.64], [-6.72, 7.98, 30.43], [-4.33, 12.42, 29.75], [-4.57, 9.24, 30.0], [-6.52, 6.0, 29.99], [-2.56, 10.36, 30.31], [-4.52, 6.71, 29.31]], "largest_force_eV_per_A": 0.04}, "notes_on_the_results": {"warnings": ["Alone, the slab of HfPdSn has states deep in its gap, as a face that isn't fully reconstructed does. Its bare levels, the dipole and the work may therefore be far from a real surface's, and so may the line-up where the crystals hardly bond.", "La₂Zr₂O₇'s bare levels, and so the dipole, are those of its partly filled plane, and may be far from a real surface's. So may the line-up, where the crystals hardly bond."]}, "run_times": ["structure search with the learned potential PET-MAD and D3 (200 atoms): 534 s on 16 vCPUs (AMD EPYC).", "r²SCAN+rVV10 potentials and edges of a bulk crystal in our DFT code, 2 runs (3 to 22 atoms): 9 to 12 s each on 16 vCPUs (AMD EPYC, Intel Xeon).", "HSE06 band edges of a bulk crystal in our DFT code (3 atoms): 8 s on 16 vCPUs (AMD EPYC).", "HSE06 band edges of a bulk crystal in our DFT code (22 atoms): 13 s on 60 vCPUs (AMD EPYC).", "r²SCAN+rVV10 relaxation of a slab in our DFT code, 3 runs (90 to 200 atoms): 111 to 1,779 s each on 16 vCPUs (AMD EPYC, Intel Xeon).", "r²SCAN+rVV10 single point of a slab in our DFT code, 3 runs (90 to 200 atoms): 84 to 589 s each on 16 vCPUs (AMD EPYC)."]}